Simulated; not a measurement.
{"series": "Diffusion of Ni along grain boundaries of Ru (hcp)", "what_changes": "the boundary", "about": "These values are gathered from the members' own records, and the series may have further members that aren't given here. A pair of members is compared in the methods that have both. The methods disagree on it if two put it in opposite orders, each by more than any stated margin, and it's otherwise too close to tell if one is within that margin. Signs are counted likewise. A percentage is null where the mean size is within the margin. Agreement between methods doesn't show that they're right.", "quantities": [{"quantity": "activation energy in the easiest direction, in eV", "methods_and_checks": ["r²SCAN forms and saddles in the DFT code, from a learned potential's search, with the other methods as single points on those structures, scaled to their own lattices. They're at 0 K, with one defect in a small periodic cell. Each activation energy counts from the lowest state in its own cell, so a boundary that binds the mover can have a higher one than the crystal and still carry more. H, B, C, N and O were made to travel only as interstitials. This sort missed its lab check, of activation energies in metals. Differences between guests in one metal were off by 0.41 eV, or 148% of their measured size. Differences between metals' self-diffusion were off by 0.50 eV, or 54% of their measured size. Most guests' measurements are of the triple product, which includes segregation, and were compared with the route's top over the guest in the perfect crystal. The median of three of our higher-energy boundaries stood for a polycrystal. Each was taken in its easiest direction, though a real polycrystal needs the harder ones too."], "members": [{"member": "Σ13 (31-40)[0001] symmetric tilt boundary", "r²SCAN": 2.66, "PBEsol": 2.83, "RPBE": 2.5}, {"member": "(10-11)[1-210] symmetric tilt boundary", "r²SCAN": 4.0, "PBEsol": 4.27, "RPBE": 3.71}, {"member": "(11-22)[1-100] symmetric tilt boundary", "r²SCAN": 3.51, "PBEsol": 3.75, "RPBE": 3.26}, {"member": "(10-13)[1-210] symmetric tilt boundary", "r²SCAN": 3.12, "PBEsol": 3.32, "RPBE": 2.91}, {"member": "(10-12)[1-210] symmetric tilt boundary", "r²SCAN": 3.91, "PBEsol": 4.15, "RPBE": 3.69}, {"member": "(11-21)[1-100] symmetric tilt boundary", "r²SCAN": 3.31, "PBEsol": 3.57, "RPBE": 3.1}, {"member": "(20-21)[1-210] symmetric tilt boundary", "r²SCAN": 3.21, "PBEsol": 3.44, "RPBE": 2.96}, {"member": "Σ7 (0001) twist boundary", "r²SCAN": 3.46, "PBEsol": 3.73, "RPBE": 3.24}, {"member": "Σ7 (21-30)[0001] symmetric tilt boundary", "note": "For Ni as an interstitial, or on a site beside an interstitial Ru atom, at the boundary: in this narrow cell it can travel through its periodic image, by a closed row of displaced atoms or by leaving a part of itself behind, which is no lone defect's route. Such forms, and the hops whose proposed paths do so, were set aside. ", "r²SCAN": 2.11, "PBEsol": 2.31, "RPBE": 1.99}, {"member": "(11-23)[1-100] symmetric tilt boundary", "r²SCAN": 1.64, "PBEsol": 1.74, "RPBE": 1.55}, {"member": "(21-31) twin boundary", "r²SCAN": 2.32, "PBEsol": 2.49, "RPBE": 2.19}, {"member": "(11-24)[1-100] symmetric tilt boundary", "r²SCAN": 2.16, "PBEsol": 2.25, "RPBE": 2.02}], "agreement": {"margin": 0.05, "all methods": {"on_each_member's_sign": {"agree": 12, "disagree": 0}, "on_each_pair's_order": {"agree": 62, "disagree": 0, "too_close_to_tell": 4}}, "PBEsol against r²SCAN": {"on_each_member's_sign": {"agree": 12, "disagree": 0}, "on_each_pair's_order": {"agree": 64, "disagree": 0, "too_close_to_tell": 2}, "mean_difference": 0.203, "mean_absolute_difference_as_percent_of_the_mean_size": 6.9, "mean_absolute_difference_in_changes_between_members_as_percent_of_their_mean_size": 7.8}, "RPBE against r²SCAN": {"on_each_member's_sign": {"agree": 12, "disagree": 0}, "on_each_pair's_order": {"agree": 62, "disagree": 0, "too_close_to_tell": 4}, "mean_difference": -0.191, "mean_absolute_difference_as_percent_of_the_mean_size": 6.5, "mean_absolute_difference_in_changes_between_members_as_percent_of_their_mean_size": 8.1}}}, {"quantity": "segregation energy of the lowest state, in eV (negative where it's bound)", "methods_and_checks": ["r²SCAN forms and saddles in the DFT code, from a learned potential's search, with the other methods as single points on those structures, scaled to their own lattices. They're at 0 K, with one defect in a small periodic cell. Each activation energy counts from the lowest state in its own cell, so a boundary that binds the mover can have a higher one than the crystal and still carry more. H, B, C, N and O were made to travel only as interstitials. This sort missed its lab check, of activation energies in metals. Differences between guests in one metal were off by 0.41 eV, or 148% of their measured size. Differences between metals' self-diffusion were off by 0.50 eV, or 54% of their measured size. Most guests' measurements are of the triple product, which includes segregation, and were compared with the route's top over the guest in the perfect crystal. The median of three of our higher-energy boundaries stood for a polycrystal. Each was taken in its easiest direction, though a real polycrystal needs the harder ones too."], "members": [{"member": "Σ13 (31-40)[0001] symmetric tilt boundary", "r²SCAN": -0.62, "PBEsol": -0.66, "RPBE": -0.55}, {"member": "(10-11)[1-210] symmetric tilt boundary", "r²SCAN": -0.48, "PBEsol": -0.5, "RPBE": -0.42}, {"member": "(11-22)[1-100] symmetric tilt boundary", "r²SCAN": -0.17, "PBEsol": -0.18, "RPBE": -0.16}, {"member": "(10-13)[1-210] symmetric tilt boundary", "r²SCAN": -0.45, "PBEsol": -0.45, "RPBE": -0.41}, {"member": "(10-12)[1-210] symmetric tilt boundary", "r²SCAN": -0.56, "PBEsol": -0.58, "RPBE": -0.48}, {"member": "(11-21)[1-100] symmetric tilt boundary", "r²SCAN": -0.41, "PBEsol": -0.42, "RPBE": -0.37}, {"member": "(20-21)[1-210] symmetric tilt boundary", "r²SCAN": -0.4, "PBEsol": -0.43, "RPBE": -0.37}, {"member": "Σ7 (0001) twist boundary", "r²SCAN": -0.37, "PBEsol": -0.38, "RPBE": -0.35}, {"member": "Σ7 (21-30)[0001] symmetric tilt boundary", "note": "For Ni as an interstitial, or on a site beside an interstitial Ru atom, at the boundary: in this narrow cell it can travel through its periodic image, by a closed row of displaced atoms or by leaving a part of itself behind, which is no lone defect's route. Such forms, and the hops whose proposed paths do so, were set aside. ", "r²SCAN": -0.54, "PBEsol": -0.59, "RPBE": -0.48}, {"member": "(11-23)[1-100] symmetric tilt boundary", "r²SCAN": -0.38, "PBEsol": -0.41, "RPBE": -0.35}, {"member": "(21-31) twin boundary", "r²SCAN": -0.58, "PBEsol": -0.61, "RPBE": -0.52}, {"member": "(11-24)[1-100] symmetric tilt boundary", "r²SCAN": -0.36, "PBEsol": -0.42, "RPBE": -0.34}], "agreement": {"margin": 0.05, "all methods": {"on_each_member's_sign": {"agree": 12, "disagree": 0}, "on_each_pair's_order": {"agree": 45, "disagree": 0, "too_close_to_tell": 21}}, "PBEsol against r²SCAN": {"on_each_member's_sign": {"agree": 12, "disagree": 0}, "on_each_pair's_order": {"agree": 47, "disagree": 0, "too_close_to_tell": 19}, "mean_difference": -0.0258, "mean_absolute_difference_as_percent_of_the_mean_size": 5.8, "mean_absolute_difference_in_changes_between_members_as_percent_of_their_mean_size": 14.7}, "RPBE against r²SCAN": {"on_each_member's_sign": {"agree": 12, "disagree": 0}, "on_each_pair's_order": {"agree": 47, "disagree": 0, "too_close_to_tell": 19}, "mean_difference": 0.0433, "mean_absolute_difference_as_percent_of_the_mean_size": 9.8, "mean_absolute_difference_in_changes_between_members_as_percent_of_their_mean_size": 18.6}}}, {"quantity": "activation energy in the easiest direction less the perfect crystal's, in eV", "methods_and_checks": ["r²SCAN forms and saddles in the DFT code, from a learned potential's search, with the other methods as single points on those structures, scaled to their own lattices. They're at 0 K, with one defect in a small periodic cell. Each activation energy counts from the lowest state in its own cell, so a boundary that binds the mover can have a higher one than the crystal and still carry more. H, B, C, N and O were made to travel only as interstitials. This sort missed its lab check, of activation energies in metals. Differences between guests in one metal were off by 0.41 eV, or 148% of their measured size. Differences between metals' self-diffusion were off by 0.50 eV, or 54% of their measured size. Most guests' measurements are of the triple product, which includes segregation, and were compared with the route's top over the guest in the perfect crystal. The median of three of our higher-energy boundaries stood for a polycrystal. Each was taken in its easiest direction, though a real polycrystal needs the harder ones too."], "members": [{"member": "Σ13 (31-40)[0001] symmetric tilt boundary", "r²SCAN": -2.16, "PBEsol": -2.28, "RPBE": -2.02}, {"member": "(10-11)[1-210] symmetric tilt boundary", "r²SCAN": -0.81, "PBEsol": -0.84, "RPBE": -0.8}, {"member": "(11-22)[1-100] symmetric tilt boundary", "r²SCAN": -1.3, "PBEsol": -1.36, "RPBE": -1.25}, {"member": "(10-13)[1-210] symmetric tilt boundary", "r²SCAN": -1.7, "PBEsol": -1.79, "RPBE": -1.6}, {"member": "(10-12)[1-210] symmetric tilt boundary", "r²SCAN": -0.9, "PBEsol": -0.96, "RPBE": -0.83}, {"member": "(11-21)[1-100] symmetric tilt boundary", "r²SCAN": -1.51, "PBEsol": -1.54, "RPBE": -1.41}, {"member": "(20-21)[1-210] symmetric tilt boundary", "r²SCAN": -1.61, "PBEsol": -1.67, "RPBE": -1.56}, {"member": "Σ7 (0001) twist boundary", "r²SCAN": -1.36, "PBEsol": -1.38, "RPBE": -1.28}, {"member": "Σ7 (21-30)[0001] symmetric tilt boundary", "note": "For Ni as an interstitial, or on a site beside an interstitial Ru atom, at the boundary: in this narrow cell it can travel through its periodic image, by a closed row of displaced atoms or by leaving a part of itself behind, which is no lone defect's route. Such forms, and the hops whose proposed paths do so, were set aside. ", "r²SCAN": -2.7, "PBEsol": -2.8, "RPBE": -2.52}, {"member": "(11-23)[1-100] symmetric tilt boundary", "r²SCAN": -3.18, "PBEsol": -3.37, "RPBE": -2.96}, {"member": "(21-31) twin boundary", "r²SCAN": -2.5, "PBEsol": -2.62, "RPBE": -2.32}, {"member": "(11-24)[1-100] symmetric tilt boundary", "r²SCAN": -2.66, "PBEsol": -2.86, "RPBE": -2.5}], "agreement": {"margin": 0.05, "all methods": {"on_each_member's_sign": {"agree": 12, "disagree": 0}, "on_each_pair's_order": {"agree": 62, "disagree": 0, "too_close_to_tell": 4}}, "PBEsol against r²SCAN": {"on_each_member's_sign": {"agree": 12, "disagree": 0}, "on_each_pair's_order": {"agree": 64, "disagree": 0, "too_close_to_tell": 2}, "mean_difference": -0.09, "mean_absolute_difference_as_percent_of_the_mean_size": 4.8, "mean_absolute_difference_in_changes_between_members_as_percent_of_their_mean_size": 7.6}, "RPBE against r²SCAN": {"on_each_member's_sign": {"agree": 12, "disagree": 0}, "on_each_pair's_order": {"agree": 62, "disagree": 0, "too_close_to_tell": 4}, "mean_difference": 0.112, "mean_absolute_difference_as_percent_of_the_mean_size": 6.0, "mean_absolute_difference_in_changes_between_members_as_percent_of_their_mean_size": 8.4}}}, {"quantity": "activation energy of that mover's dilute flux in the easiest direction less the perfect crystal's, in eV (with the segregation energy counted)", "methods_and_checks": ["r²SCAN forms and saddles in the DFT code, from a learned potential's search, with the other methods as single points on those structures, scaled to their own lattices. They're at 0 K, with one defect in a small periodic cell. Each activation energy counts from the lowest state in its own cell, so a boundary that binds the mover can have a higher one than the crystal and still carry more. H, B, C, N and O were made to travel only as interstitials. This sort missed its lab check, of activation energies in metals. Differences between guests in one metal were off by 0.41 eV, or 148% of their measured size. Differences between metals' self-diffusion were off by 0.50 eV, or 54% of their measured size. Most guests' measurements are of the triple product, which includes segregation, and were compared with the route's top over the guest in the perfect crystal. The median of three of our higher-energy boundaries stood for a polycrystal. Each was taken in its easiest direction, though a real polycrystal needs the harder ones too."], "members": [{"member": "Σ13 (31-40)[0001] symmetric tilt boundary", "r²SCAN": -2.78, "PBEsol": -2.94, "RPBE": -2.56}, {"member": "(10-11)[1-210] symmetric tilt boundary", "r²SCAN": -1.29, "PBEsol": -1.34, "RPBE": -1.22}, {"member": "(11-22)[1-100] symmetric tilt boundary", "r²SCAN": -1.47, "PBEsol": -1.54, "RPBE": -1.41}, {"member": "(10-13)[1-210] symmetric tilt boundary", "r²SCAN": -2.14, "PBEsol": -2.24, "RPBE": -2.01}, {"member": "(10-12)[1-210] symmetric tilt boundary", "r²SCAN": -1.46, "PBEsol": -1.55, "RPBE": -1.31}, {"member": "(11-21)[1-100] symmetric tilt boundary", "r²SCAN": -1.91, "PBEsol": -1.96, "RPBE": -1.78}, {"member": "(20-21)[1-210] symmetric tilt boundary", "r²SCAN": -2.01, "PBEsol": -2.1, "RPBE": -1.92}, {"member": "Σ7 (0001) twist boundary", "r²SCAN": -1.73, "PBEsol": -1.76, "RPBE": -1.63}, {"member": "Σ7 (21-30)[0001] symmetric tilt boundary", "note": "For Ni as an interstitial, or on a site beside an interstitial Ru atom, at the boundary: in this narrow cell it can travel through its periodic image, by a closed row of displaced atoms or by leaving a part of itself behind, which is no lone defect's route. Such forms, and the hops whose proposed paths do so, were set aside. ", "r²SCAN": -3.25, "PBEsol": -3.4, "RPBE": -3.01}, {"member": "(11-23)[1-100] symmetric tilt boundary", "r²SCAN": -3.56, "PBEsol": -3.78, "RPBE": -3.32}, {"member": "(21-31) twin boundary", "r²SCAN": -3.08, "PBEsol": -3.23, "RPBE": -2.84}, {"member": "(11-24)[1-100] symmetric tilt boundary", "r²SCAN": -3.02, "PBEsol": -3.28, "RPBE": -2.84}], "agreement": {"margin": 0.05, "all methods": {"on_each_member's_sign": {"agree": 12, "disagree": 0}, "on_each_pair's_order": {"agree": 64, "disagree": 0, "too_close_to_tell": 2}}, "PBEsol against r²SCAN": {"on_each_member's_sign": {"agree": 12, "disagree": 0}, "on_each_pair's_order": {"agree": 64, "disagree": 0, "too_close_to_tell": 2}, "mean_difference": -0.118, "mean_absolute_difference_as_percent_of_the_mean_size": 5.1, "mean_absolute_difference_in_changes_between_members_as_percent_of_their_mean_size": 8.8}, "RPBE against r²SCAN": {"on_each_member's_sign": {"agree": 12, "disagree": 0}, "on_each_pair's_order": {"agree": 64, "disagree": 0, "too_close_to_tell": 2}, "mean_difference": 0.154, "mean_absolute_difference_as_percent_of_the_mean_size": 6.7, "mean_absolute_difference_in_changes_between_members_as_percent_of_their_mean_size": 8.7}}}]}